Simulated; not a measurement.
{"property": "how strain changes a point defect's energies", "host": "zinc-blende InP", "formula": "InP", "defect": "C on a site of P paired with P on a site of In", "symbol": "C_P–P_In", "method": "Plane-wave PAW DFT, in a supercell of 256 sites with one k-point away from Γ, Gaussian smearing of 0.01 eV and no symmetry, at 0 K and without vibrations, dispersion or spin–orbit coupling. Each charge starts from its own lowest site, structure and spin, which a search of many sites, rebonded shapes and random moves had found in r²SCAN and HSE06, without strain and with an older build. HSE06 relaxed the atoms to 0.005 eV/Å without strain, and to 0.01 at each strain of the series. DD-r²SCAN and r²SCAN each moved the atoms again, without strain. Each method has its own lattice and elastic constants, and its cutoff's middle is 390 eV in HSE06, 450 eV in DD-r²SCAN and 450 eV in r²SCAN. DD-r²SCAN is a dielectric-dependent global hybrid on r²SCAN, whose 10.3% of exact exchange is the inverse of r²SCAN's optical permittivity. Each relaxed cell was searched for lower electronic states, with an open shell's net spin held. A strained one starts from the unstrained structure and magnetic order, so another form may come lower under strain. Dipoles come from the stress less the perfect supercell's, averaged over the defect's own symmetry. Charged formation energies have Kumagai and Oba's correction, with r²SCAN's static permittivity and its slope in the strain. Their dipoles take the band edge's own slope, in place of the program's estimated offset.", "known_error": "Against measurements, and as a share of their mean size, HSE06 missed the volumes of 12 dopants in Si, Ge, GaAs and diamond by 20% on average, the pressure shifts of 16 levels in Si, Ge, GaAs and InP by 19%, and the traceless dipoles of 6 defects in Si and diamond by 26%, with every clear sign right. Most of those levels' shifts are largely the band's own. No other host was checked, and so no oxide or nitride.", "definitions": "Strain and stress are positive in tension. The conventional cell's a lies along x and its b in the plane of x and y, and tensors are listed as xx, yy, zz, yz, xz and xy. The elastic dipole is minus the formation energy's slope in the strain, with the atoms' chemical potentials fixed. The relaxation volume is that energy's slope in the pressure, where 1 Å³ is 6.24 meV/GPa. It's the crystal's change of volume at a fixed number of sites. An atom's listed neighbours are only its nearest, and may leave out bonds that are over about a tenth longer. A charged defect's values depend on where its electrons go, and have the Fermi level tied to the valence band's top unless they name the conduction band. Where a strain splits either edge, dipoles and slopes take its mean, while the series takes the highest valence state and the lowest conduction one. Under biaxial strain the crystal is a film on the named plane with a free face, and under uniaxial stress a bar along the named direction with free sides, both by linear elasticity. Slopes are for the printed orientation under each equivalent plane or direction. The series takes at each sign the one that lowers the energy most, as if the defect could turn. Each charge is oriented and turned by itself, so the difference of two charges' printed slopes needn't be a level's.", "notes": ["At a biaxial strain of +1% in HSE06, the charge -1 may have changed its form, as an atom moved 0.24 Å and its energy is 28 meV lower than the stresses account for."], "host_crystal": {"space_group": "F-43m", "a_b_c_Å": {"HSE06": [5.902, 5.902, 5.902], "DD-r²SCAN": [5.892, 5.892, 5.892], "r²SCAN": [5.907, 5.907, 5.907]}, "volume_per_atom_Å3": {"HSE06": 25.7, "DD-r²SCAN": 25.57, "r²SCAN": 25.76}, "bulk_modulus_GPa": {"HSE06": 69, "DD-r²SCAN": 71, "r²SCAN": 68}, "elastic_constants_in_HSE06_GPa": {"C11": 100, "C12": 54, "C44": 47}, "band_gap_eV": {"HSE06": 1.36, "DD-r²SCAN": 1.53, "r²SCAN": 1.03}, "gap_under_pressure_meV_per_GPa": {"HSE06": 88.5, "DD-r²SCAN": 87.7, "r²SCAN": 85.5}, "dipole_to_add_per_unit_charge_for_the_conduction_band_in_HSE06_eV": [6.1, 6.1, 6.1, 0.0, 0.0, 0.0]}, "states": [{"charge": 1, "net_spin_μB": 0, "structure_in_HSE06": {"point_group_within_0.04_Å": "3m", "in_words": "One C has 1 P at 1.79 Å and 3 In at 2.35 Å, and lies 0.41 Å from a site of P, which in the perfect crystal has 4 neighbours at a mean 2.56 Å. One P has 1 C at 1.79 Å and 3 P at 2.31 Å, and lies 0.35 Å from a site of In, which in the perfect crystal has 4 neighbours at a mean 2.56 Å. The host's other largest moves are P by 0.39 Å, P by 0.39 Å, P by 0.39 Å and In by 0.38 Å.", "nearest_atoms_Å": ["P -0.52 -0.52 0.52", "C 0.52 0.52 -0.52", "P -1.94 -1.94 -0.61", "P -1.94 0.61 1.94", "P 0.61 -1.94 1.94", "In 1.97 -0.63 -1.97", "In -0.63 1.97 -1.97", "In 1.97 1.97 0.63"]}, "Bader_charges_and_volumes_in_HSE06": "C -1.57 e and 18.5 Å³; P +0.74 e and 15.7 Å³; the perfect host's In +0.99 e and 21.4 Å³; the perfect host's P -0.99 e and 30.0 Å³", "elastic_dipole_eV": {"HSE06": [-18.2, -18.2, -18.2, 1.0, 1.0, -1.0], "DD-r²SCAN": [-18.3, -18.3, -18.3, 1.0, 1.0, -1.0], "r²SCAN": [-17.5, -17.5, -17.5, 0.9, 0.9, -0.9]}, "relaxation_volume_Å3": {"HSE06": -42.2, "DD-r²SCAN": -41.2, "r²SCAN": -41.1}, "relaxation_volume_with_the_Fermi_level_at_the_conduction_band_Å3": {"HSE06": -28.0, "DD-r²SCAN": -27.2, "r²SCAN": -27.4}, "slopes_of_the_formation_energy": {"meV_per_%_of_biaxial_strain": {"(0 0 1), (0 1 0), (1 0 0)": {"HSE06": 170, "DD-r²SCAN": 166, "r²SCAN": 159}}, "meV_per_%_of_strain_under_uniaxial_stress": {"[1 1 0], [1 0 -1], [0 1 -1]": {"HSE06": 94, "DD-r²SCAN": 92, "r²SCAN": 88}, "[1 -1 0], [0 1 1], [1 0 1]": {"HSE06": 74, "DD-r²SCAN": 73, "r²SCAN": 70}}}}, {"charge": 0, "net_spin_μB": 1, "structure_in_HSE06": {"point_group_within_0.04_Å": "m", "in_words": "One C has 1 P at 1.79 Å and 3 In at 2.30 to 2.34 Å, and lies 0.31 Å from a site of P, which in the perfect crystal has 4 neighbours at a mean 2.56 Å. One P has 1 C at 1.79 Å, and lies 0.46 Å from a site of In, which in the perfect crystal has 4 neighbours at a mean 2.56 Å. The host's other largest moves are In by 0.38 Å, In by 0.38 Å, P by 0.36 Å and P by 0.36 Å. The largest moments, in μB, are 0.17 on P.", "nearest_atoms_Å": ["P -0.53 0.53 -0.50", "C 0.53 -0.53 0.50", "In 1.95 -1.95 -0.63", "In -0.69 -1.90 1.95", "In 1.90 0.69 1.95", "P -2.01 -0.57 -2.00", "P 0.57 2.01 -2.00"]}, "Bader_charges_and_volumes_in_HSE06": "C -1.59 e and 18.4 Å³; P +0.76 e and 17.2 Å³", "elastic_dipole_eV": {"HSE06": [-15.4, -15.4, -16.9, 2.7, -2.7, -1.9], "DD-r²SCAN": [-15.3, -15.3, -16.9, 2.7, -2.7, -2.0], "r²SCAN": [-15.1, -15.1, -15.1, 1.0, -1.0, 1.0]}, "relaxation_volume_Å3": {"HSE06": -36.7, "DD-r²SCAN": -35.6, "r²SCAN": -35.5}, "slopes_of_the_formation_energy": {"meV_per_%_of_biaxial_strain": {"(0 0 1)": {"HSE06": 127, "DD-r²SCAN": 121, "r²SCAN": 138}, "(0 1 0), (1 0 0)": {"HSE06": 158, "DD-r²SCAN": 155, "r²SCAN": 138}}, "meV_per_%_of_strain_under_uniaxial_stress": {"[1 1 0]": {"HSE06": 82, "DD-r²SCAN": 80, "r²SCAN": 58}, "[1 -1 0]": {"HSE06": 44, "DD-r²SCAN": 40, "r²SCAN": 79}, "[1 0 -1], [0 1 1]": {"HSE06": 51, "DD-r²SCAN": 49, "r²SCAN": 58}, "[0 1 -1], [1 0 1]": {"HSE06": 105, "DD-r²SCAN": 104, "r²SCAN": 79}}}}, {"charge": -1, "net_spin_μB": 0, "structure_in_HSE06": {"point_group_within_0.04_Å": "3m", "in_words": "One C has 1 P at 1.74 Å and 3 In at 2.32 Å, and lies on a site of P, which in the perfect crystal has 4 neighbours at a mean 2.56 Å. One P has 1 C at 1.74 Å, and lies 0.75 Å from a site of In, which in the perfect crystal has 4 neighbours at a mean 2.56 Å.", "nearest_atoms_Å": ["C 0.50 0.50 -0.50", "P -0.50 -0.50 0.50", "In 1.86 1.86 0.81", "In 1.86 -0.81 -1.86", "In -0.81 1.86 -1.86"]}, "Bader_charges_and_volumes_in_HSE06": "C -1.77 e and 18.9 Å³; P +0.96 e and 18.4 Å³", "elastic_dipole_eV": {"HSE06": [-11.9, -11.9, -11.9, 0.3, 0.3, -0.3], "DD-r²SCAN": [-11.8, -11.8, -11.8, 0.2, 0.2, -0.2], "r²SCAN": [-11.6, -11.6, -11.6, 0.1, 0.1, -0.1]}, "relaxation_volume_Å3": {"HSE06": -27.6, "DD-r²SCAN": -26.5, "r²SCAN": -27.1}, "relaxation_volume_with_the_Fermi_level_at_the_conduction_band_Å3": {"HSE06": -41.7, "DD-r²SCAN": -40.6, "r²SCAN": -40.8}, "slopes_of_the_formation_energy": {"meV_per_%_of_biaxial_strain": {"(0 0 1), (0 1 0), (1 0 0)": {"HSE06": 111, "DD-r²SCAN": 107, "r²SCAN": 105}}, "meV_per_%_of_strain_under_uniaxial_stress": {"[1 1 0], [1 0 -1], [0 1 -1]": {"HSE06": 58, "DD-r²SCAN": 55, "r²SCAN": 54}, "[1 -1 0], [0 1 1], [1 0 1]": {"HSE06": 51, "DD-r²SCAN": 51, "r²SCAN": 51}}}}], "levels": [{"transition": "(+1/0)", "above_the_valence_band_eV": {"HSE06": 1.28, "DD-r²SCAN": 1.26, "r²SCAN": 0.96}, "growth_of_its_distance_from_the_valence_band_meV_per_GPa": {"HSE06": 34, "DD-r²SCAN": 35, "r²SCAN": 35}, "growth_of_its_distance_from_the_conduction_band_meV_per_GPa": {"HSE06": 54, "DD-r²SCAN": 52, "r²SCAN": 51}}, {"transition": "(0/-1)", "notes": ["In r²SCAN it lies outside the gap."], "above_the_valence_band_eV": {"HSE06": 1.32, "DD-r²SCAN": 1.35, "r²SCAN": 1.05}, "growth_of_its_distance_from_the_valence_band_meV_per_GPa": {"HSE06": 57, "DD-r²SCAN": 57, "r²SCAN": 52}, "growth_of_its_distance_from_the_conduction_band_meV_per_GPa": {"HSE06": 31, "DD-r²SCAN": 31, "r²SCAN": 33}}], "agreement_of_the_methods": "Each of the defect's volumes and slopes has 3 methods. Of the 21 that aren't close to zero, they agree on every sign, and their range is a median 6% of the largest size. They agree on the order of the charges' volumes.", "series_in_HSE06": {"hydrostatic_pressure": {"volume_change_%": [-1.5, 0.0, 1.5], "pressure_GPa": [1.08, 0.0, -1.0], "band_gap_eV": [1.456, 1.364, 1.272], "charge_+1": {"change_in_formation_energy_meV": [-280, 0, 266], "the_same_at_the_conduction_band_meV": [-188, 0, 174], "mean_distance_from_C_to_its_1_nearest_P_Å": [1.788, 1.793, 1.799], "mean_distance_from_P_to_its_1_nearest_C_Å": [1.788, 1.793, 1.799]}, "charge_0": {"change_in_formation_energy_meV": [-245, 0, 231], "mean_distance_from_C_to_its_1_nearest_P_Å": [1.791, 1.795, 1.798], "mean_distance_from_P_to_its_1_nearest_C_Å": [1.791, 1.795, 1.798]}, "charge_-1": {"change_in_formation_energy_meV": [-188, 0, 171], "mean_distance_from_C_to_its_1_nearest_P_Å": [1.738, 1.736, 1.733], "mean_distance_from_P_to_its_1_nearest_C_Å": [1.738, 1.736, 1.733]}, "(+1/0)_above_the_valence_band_eV": [1.319, 1.285, 1.25], "(0/-1)_above_the_valence_band_eV": [1.383, 1.325, 1.265]}, "biaxial_strain_on_(0 0 1)_unless_another_is_named": {"strain_%": [-2.0, -1.0, 0.0, 1.0, 2.0], "stress_GPa": [-2.05, -0.99, 0.0, 0.94, 1.82], "volume_change_per_unit_strain": 0.93, "band_gap_eV": [1.398, 1.384, 1.364, 1.24, 1.119], "rise_of_the_valence_top_beyond_its_mean_slope_meV": [75, 36, 0, 66, 127], "what_spin–orbit_coupling_would_add_to_that_rise_meV": [-3, -2, 0, -21, -28], "charge_+1": {"change_in_formation_energy_meV": [-277, -137, 0, 232, 452], "the_same_at_the_conduction_band_meV": [-244, -117, 0, 107, 206], "mean_distance_from_C_to_its_1_nearest_P_Å": [1.786, 1.79, 1.793, 1.797, 1.799], "mean_distance_from_P_to_its_1_nearest_C_Å": [1.786, 1.79, 1.793, 1.797, 1.799]}, "charge_0": {"plane": ["(0 1 0)", "(0 1 0)", null, "(0 0 1)", "(0 0 1)"], "change_in_formation_energy_meV": [-343, -165, 0, 121, 231], "mean_distance_from_C_to_its_1_nearest_P_Å": [1.79, 1.793, 1.795, 1.797, 1.799], "mean_distance_from_P_to_its_1_nearest_C_Å": [1.79, 1.793, 1.795, 1.797, 1.799]}, "charge_-1": {"change_in_formation_energy_meV": [-381, -174, 0, -11, -23], "mean_distance_from_C_to_its_1_nearest_P_Å": [1.741, 1.741, 1.736, 1.759, 1.76], "mean_distance_from_P_to_its_1_nearest_C_Å": [1.741, 1.741, 1.736, 1.759, 1.76]}, "(+1/0)_above_the_valence_band_eV": [1.219, 1.257, 1.285, 1.174, 1.064], "(0/-1)_above_the_valence_band_eV": [1.286, 1.315, 1.325, 1.193, 1.071]}, "uniaxial_stress_along_[1 1 0]_unless_another_is_named": {"strain_%": [-1.0, 0.0, 1.0], "stress_GPa": [-0.97, 0.0, 0.94], "volume_change_per_unit_strain": 0.46, "band_gap_eV": [1.339, 1.364, 1.302], "rise_of_the_valence_top_beyond_its_mean_slope_meV": [51, 0, 32], "what_spin–orbit_coupling_would_add_to_that_rise_meV": [-18, 0, -8], "charge_+1": {"direction": ["[1 1 0]", null, "[1 -1 0]"], "change_in_formation_energy_meV": [-44, 0, 105], "the_same_at_the_conduction_band_meV": [-69, 0, 43], "mean_distance_from_C_to_its_1_nearest_P_Å": [1.791, 1.793, 1.794], "mean_distance_from_P_to_its_1_nearest_C_Å": [1.791, 1.793, 1.794]}, "charge_0": {"direction": ["[0 1 -1]", null, "[1 -1 0]"], "change_in_formation_energy_meV": [-109, 0, 36], "mean_distance_from_C_to_its_1_nearest_P_Å": [1.795, 1.795, 1.8], "mean_distance_from_P_to_its_1_nearest_C_Å": [1.795, 1.795, 1.8]}, "charge_-1": {"direction": ["[1 1 0]", null, "[1 -1 0]"], "change_in_formation_energy_meV": [-143, 0, 7], "mean_distance_from_C_to_its_1_nearest_P_Å": [1.745, 1.736, 1.742], "mean_distance_from_P_to_its_1_nearest_C_Å": [1.745, 1.736, 1.742]}, "(+1/0)_above_the_valence_band_eV": [1.219, 1.285, 1.216], "(0/-1)_above_the_valence_band_eV": [1.292, 1.325, 1.296]}}, "run_times": ["HSE06 relaxation and search for lower states of the perfect supercell, in the DFT code (256 atoms): 72 s on one H200.", "HSE06 relaxation and search for lower states, in the DFT code, 4 runs (256 atoms): 71 to 113 s each on one H100.", "HSE06 relaxations and searches for lower states under strain of the perfect supercell, in the DFT code, 5 runs (256 atoms): 112 to 225 s each on one H200.", "HSE06 relaxations and searches for lower states under strain, in the DFT code, 3 runs (256 atoms): 511 to 635 s each on one H100.", "HSE06 relaxations and searches for lower states under strain of the perfect supercell, in the DFT code (256 atoms): 220 s on one H100.", "DD-r²SCAN relaxation and search for lower states of the perfect supercell, in the DFT code (256 atoms): 83 s on one H200.", "DD-r²SCAN relaxation and search for lower states, in the DFT code, 3 runs (256 atoms): 96 to 118 s each on one H100.", "r²SCAN relaxation and search for lower states of the perfect supercell, in the DFT code (256 atoms): 167 s on 32 vCPUs (AMD EPYC).", "r²SCAN relaxation and search for lower states, in the DFT code, 3 runs (256 atoms): 334 to 1,291 s each on 32 vCPUs (AMD EPYC 9755)."]}